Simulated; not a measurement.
{"title": "Diffusion of N through Re, as an interstitial", "series": ["Light impurities in Re, between the sites", "N in elemental metals, between the sites"], "method": "Plane-wave PAW DFT in VASP 6.6.1, in a neutral periodic cell of the ideal crystal, of fixed size, with no spin–orbit coupling. The supercells have no spin, though PBEsol tested the guest's main structures for a moment. The learned potentials PET-OMat-S 1.0 and PET-MAD-S 1.6 proposed structures and shaped the optimiser's steps, and give none of the values. r²SCAN relaxed them with quicker settings: a coarse 2×2×2 k-mesh, a smearing of 0.2 eV, a cutoff of 400 eV, and softer PAW datasets, some with fewer semicore shells. Those also gave the guest's force constants, by central differences with the host held still. Its final energies are single points at 500 eV, with the recommended or harder datasets, on a 5×5×5 mesh in the coarse mesh's density (Harris's energy), extrapolated from a smearing of 0.1 eV to none. For those each structure was given any symmetry that it had within 0.1 Å, and stretched to those datasets' lattice, which was relaxed at 800 eV. r²SCAN+rVV10, PBEsol and RPBE gave single points at those structures on the coarse mesh, stretched to each one's own lattice (for r²SCAN+rVV10 only to first order, by the pressure), and take r²SCAN's correction for the mesh and its force constants. Each relaxed its own gases and elements.", "search": "Between them the potentials found 6 forms and tried 87 paths. r²SCAN's runs on those that could matter numbered 12 for single points, 1 for relaxations and 4 for searches for saddles. Each new saddle that converged was followed down to its ends. Twenty random cases were searched again, harder and from another seed but with the same potentials. They gave no path that was over 0.02 eV (1%) lower. The guest may push out a host atom that stays near, but the crystal has no other defect. In a real film, grain boundaries are often much faster than the lattice.", "definitions": "A migration barrier is the highest saddle of the lowest path found on which the guest can travel without end in those directions, over its lowest form. Directions are on the conventional cell's three axes. The diffusivity is a lone interstitial's, from harmonic transition-state theory for each hop found, summed over the crystal's network of them. It counts only the guest's own vibrations, and leaves out the host's, tunnelling, recrossing, expansion, melting and changes of phase. The theory fails where a barrier is under a few kT, and an error of 0.1 eV is 0.75 decades at 400 °C. The activation energy and D₀ are those of the tangent to ln D against 1/kT. The permeability is the interstitials' steady flux times a film's thickness, with 1 bar of each named gas on one side and no guest on the other. It assumes a dilute solution, surfaces in equilibrium with the gases, and that no compound of the guest forms, so under a reactive gas it's only a coefficient, to be scaled down to the guest's real activity. A relaxation volume is the defect's swelling of the crystal at a fixed shape: the rise in the cell's pressure times its volume, over the bulk modulus for an even scaling of the perfect crystal. A free crystal's can differ much where the crystal is anisotropic or its atoms shift under pressure, and a small one even in sign. The strain energy is roughly what the even swelling would release, and hasn't been taken off.", "known_errors": "The main method was set against measurements of B, C, N or O in metals, few of which are the metals of chips: 17 activation energies were off by 11% on average (0.16 eV, at worst 0.59, and 8 too high), and their changes between hosts by 43%, with the right sign in 26 of the 27 large ones; 14 diffusivities were off by 1.3 decades on average (at worst 2.8, and 2 too high). That missed our marks for the diffusivities. Any other quantity here is unchecked. In tests, a still finer mesh moved barriers by up to 0.04 eV (3%) in eight cases, harder datasets at 600 eV by up to 0.01 eV (1%) in six, and a self-consistent density by as much in five. The fine mesh's own correction can be 0.2 eV (about 10%), so the path that the coarse one chose may not be quite the lowest. The cell's size wasn't tested. Relaxation volumes come from the coarse mesh, and were up to 12% off for five interstitials, and probably about 20% for copper's vacancy, though one doubtful test gave 50%. A hop that seemed to lie well under the highest had only one single point, which can miss its top.", "host": {"name": "Re", "structure": "hexagonal close-packed", "space_group": "P6_3/mmc (194)", "r²SCAN lattice constants, Å": [2.765, 2.765, 4.474], "r²SCAN bulk modulus, under a uniform stretch with no relaxation, GPa": 389, "supercell": "96 sites, about 11 Å or more from their images"}, "traps": "In r²SCAN, a vacancy binds this guest by 0.98 eV. Such traps lower the effective diffusivity, but not the steady permeation by interstitials.", "values": {"migration barrier in all three dimensions, eV": {"static": {"r²SCAN": 1.96, "r²SCAN+rVV10": 2.01, "PBEsol": 2.03, "RPBE": 1.82}, "with zero-point energies": {"r²SCAN": 1.93, "r²SCAN+rVV10": 1.99, "PBEsol": 2.01, "RPBE": 1.8}}, "agreement": "r²SCAN, r²SCAN+rVV10, PBEsol and RPBE put the lowest static barrier from 1.82 to 2.03 eV, a spread of 11% of r²SCAN's value.", "diffusivity in the fastest direction": {"direction, in r²SCAN at 400 °C": "along [0 0 1]", "log₁₀ D, with D in m²/s": {"100 °C": {"r²SCAN": -32.0, "r²SCAN+rVV10": -32.7, "PBEsol": -33.2, "RPBE": -30.3}, "400 °C": {"r²SCAN": -20.0, "r²SCAN+rVV10": -20.4, "PBEsol": -20.8, "RPBE": -19.1}, "800 °C": {"r²SCAN": -14.4, "r²SCAN+rVV10": -14.7, "PBEsol": -15.0, "RPBE": -13.9}}, "activation energy at 400 °C, eV": {"r²SCAN": 2.0, "r²SCAN+rVV10": 2.05, "PBEsol": 2.08, "RPBE": 1.87}, "log₁₀ D₀ at 400 °C, with D₀ in m²/s": {"r²SCAN": -5.0, "r²SCAN+rVV10": -5.0, "PBEsol": -5.3, "RPBE": -5.2}}, "diffusivity in the slowest direction": {"direction, in r²SCAN at 400 °C": "within the (0 0 1) plane", "log₁₀ D, with D in m²/s": {"100 °C": {"r²SCAN": -32.1, "r²SCAN+rVV10": -32.8, "PBEsol": -33.2, "RPBE": -30.3}, "400 °C": {"r²SCAN": -20.2, "r²SCAN+rVV10": -20.6, "PBEsol": -20.9, "RPBE": -19.3}, "800 °C": {"r²SCAN": -14.7, "r²SCAN+rVV10": -15.0, "PBEsol": -15.2, "RPBE": -14.1}}, "activation energy at 400 °C, eV": {"r²SCAN": 1.98, "r²SCAN+rVV10": 2.03, "PBEsol": 2.05, "RPBE": 1.84}, "log₁₀ D₀ at 400 °C, with D₀ in m²/s": {"r²SCAN": -5.4, "r²SCAN+rVV10": -5.4, "PBEsol": -5.6, "RPBE": -5.5}}, "log₁₀ of the permeability in the fastest direction, in atoms m⁻¹ s⁻¹": {"under N₂": {"100 °C": {"r²SCAN": -10.5, "r²SCAN+rVV10": -9.4, "PBEsol": -8.9, "RPBE": -15.6}, "400 °C": {"r²SCAN": 2.7, "r²SCAN+rVV10": 3.3, "PBEsol": 3.4, "RPBE": -0.2}, "800 °C": {"r²SCAN": 8.9, "r²SCAN+rVV10": 9.3, "PBEsol": 9.3, "RPBE": 7.0}}, "under NH₃ and H₂": {"100 °C": {"r²SCAN": -13.8, "r²SCAN+rVV10": -12.7, "PBEsol": -15.4, "RPBE": -16.7}, "400 °C": {"r²SCAN": 3.4, "r²SCAN+rVV10": 4.0, "PBEsol": 2.4, "RPBE": 1.7}, "800 °C": {"r²SCAN": 11.6, "r²SCAN+rVV10": 12.0, "PBEsol": 10.9, "RPBE": 10.5}}}}, "the lowest form, in r²SCAN": {"form": "The guest lies 1.95 Å from the nearest site, which is one of Re.", "guest's nearest atoms' distances, Å": {"Re": [2.05, 2.05, 2.05, 2.05, 2.05, 2.05]}, "guest's Bader charge, e": -1.4, "guest's Bader volume, Å³": 7.2, "quanta of the guest's vibrations, meV": [70, 75, 75], "relaxation volume, Å³": 6.3, "strain energy of the fixed cell, eV": 0.03, "atoms around the guest (x y z from it, Å)": "Re 0.00 1.71 -1.14; Re -1.48 -0.85 -1.14; Re 1.48 -0.85 -1.14; Re -1.48 0.85 1.14; Re 1.48 0.85 1.14; Re 0.00 -1.71 1.14; Re -2.79 1.61 -1.14; Re 2.79 1.61 -1.14; Re 0.00 -3.22 -1.14; Re 0.00 3.22 1.14; Re 2.79 -1.61 1.14; Re -2.79 -1.61 1.14"}, "the highest saddle for travel in all three dimensions, in r²SCAN": {"on a hop in which": "the guest moves 1.65 Å", "form": "The guest lies 1.43 Å from the nearest site, which is one of Re.", "guest's nearest atoms' distances, Å": {"Re": [1.86, 1.88, 2.0, 2.33]}, "guest's Bader charge, e": -1.26, "guest's Bader volume, Å³": 7.8, "quanta of the guest's vibrations across the path, meV": [63, 113], "relaxation volume, Å³": 9.1, "strain energy of the fixed cell, eV": 0.07, "atoms around the guest (x y z from it, Å)": "Re -0.87 -1.14 1.19; Re 0.97 -0.02 -1.61; Re 0.79 1.56 0.97; Re -1.94 -0.16 -1.29; Re 2.10 -0.93 0.91; Re -2.02 1.48 0.92; Re -0.60 2.31 -1.37; Re -0.61 -2.54 -1.34; Re 0.76 -0.15 3.20; Re 2.19 2.32 -1.36"}, "path": {"about": "These hops can be repeated without end, with any steps between forms that differ by under 0.35 Å, which are taken to have no barrier and aren't listed. Energies here are r²SCAN's with the quicker settings, which can be 0.1 eV or more off, over form A, which is the lowest. A form with no energy wasn't fully relaxed in DFT, and its shape may be a learned potential's.", "forms": {"A": {"energy, eV": 0.0, "form": "The guest lies 1.95 Å from the nearest site, which is one of Re.", "guest's nearest atoms' distances, Å": {"Re": [2.05, 2.05, 2.05, 2.05, 2.05, 2.05]}}, "B": {"energy, eV": null, "form": "The guest lies 1.57 Å from the nearest site, which is one of Re.", "guest's nearest atoms' distances, Å": {"Re": [1.89, 1.91, 1.91, 1.91]}}}, "hops": [{"from": "A", "to": "B", "in which": "the guest moves 1.65 Å", "top, eV": 1.94}, {"from": "B", "to": "A", "in which": "the guest moves 1.65 Å", "top, eV": 1.94}]}, "run_times": ["a perfect crystal, relaxed in r²SCAN in VASP, 3 runs (2 atoms): 370 to 616 s each on 32 vCPUs (AMD EPYC).", "a perfect crystal, relaxed in PBEsol in VASP, 2 runs (2 atoms): 94 to 211 s each on 32 vCPUs (AMD EPYC, Intel Xeon).", "a perfect crystal, relaxed in RPBE in VASP, 2 runs (2 atoms): 119 to 261 s each on 32 vCPUs (AMD EPYC).", "a perfect crystal, relaxed in r²SCAN+rVV10 in VASP, 2 runs (2 atoms): 210 to 785 s each on 32 vCPUs (AMD EPYC).", "a reference gas, relaxed in r²SCAN in VASP, with its vibrations, 3 runs (2 to 4 atoms): 197 to 542 s each on 16 vCPUs (AMD EPYC).", "a reference gas, relaxed in PBEsol in VASP, with its vibrations, 3 runs (2 to 4 atoms): 131 to 211 s each on 16 vCPUs (AMD EPYC).", "a reference gas, relaxed in RPBE in VASP, with its vibrations, 3 runs (2 to 4 atoms): 90 to 210 s each on 16 vCPUs (AMD EPYC).", "a reference gas, relaxed in r²SCAN+rVV10 in VASP, with its vibrations, 3 runs (2 to 4 atoms): 550 to 1,448 s each on 16 vCPUs (AMD EPYC).", "single points in r²SCAN and r²SCAN+rVV10 in VASP, with Bader charges by critic2, and r²SCAN's levels on the fine mesh, 4 runs (96 to 97 atoms): 5,571 to 12,511 s each on 32 vCPUs (AMD EPYC, Intel Xeon).", "a PBEsol single point in VASP, on the coarse mesh, 4 runs (96 to 97 atoms): 960 to 1,906 s each on 16 vCPUs (AMD EPYC, Intel Xeon).", "a RPBE single point in VASP, on the coarse mesh, 4 runs (96 to 97 atoms): 912 to 1,292 s each on 16 vCPUs (AMD EPYC, Intel Xeon).", "a search for forms and paths with the learned potential PET-OMat-S 1.0, which only proposes structures (97 atoms): 862 s on 8 vCPUs (AMD EPYC).", "a search for forms and paths with the learned potential PET-MAD-S 1.6, which only proposes structures (97 atoms): 1,137 s on 8 vCPUs (AMD EPYC).", "the choice of the next runs, with any further paths from the learned potential PET-OMat-S 1.0, 7 runs: 2 s each on 4 vCPUs (AMD EPYC, Intel Xeon).", "a r²SCAN single point in VASP, to screen a proposed structure, 12 runs (97 atoms): 946 to 3,081 s each on 16 vCPUs (AMD EPYC, Intel Xeon).", "a r²SCAN relaxation in VASP, with the guest's force constants (97 atoms): 4,601 s on 32 vCPUs (AMD EPYC).", "a r²SCAN search for a saddle in VASP, with the guest's force constants and a descent to its ends, 4 runs (97 atoms): 8,618 to 15,821 s each on 32 vCPUs (AMD EPYC, Intel Xeon).", "PBEsol single points in VASP, with and without spin, 2 runs (97 atoms): 2,664 to 6,348 s each on 16 vCPUs (AMD EPYC)."]}